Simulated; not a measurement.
{"material": "amorphous Si₄₈Y₃₆Ta₁₆ oxynitride with 34% N", "family": "silicate, aluminate and oxynitride glasses", "design": {"Al": 0, "Mg": 0, "Sr": 0, "La": 0, "Y": 36, "Sc": 0, "Ta": 16, "Ti": 0, "nitrogen": 34}, "nominal_atomic_percent": {"Si": 18.29, "Y": 13.72, "Ta": 6.1, "O": 40.85, "N": 21.04}, "method": "One small cell of this glass, which a learned potential quenched from the melt. r²SCAN in the DFT code relaxed the atoms without spin, in a cell whose volume the potential had set, and HSE06 was run on the result. A gap lies between a cell's highest filled and lowest empty levels at Γ, so tail and defect states count. The formation energy is from the elements' crystals and O₂ and N₂ molecules, with no correction. The quench is many orders of magnitude faster than any real melt's, and the glass has no hydrogen or pores, so a deposited film may be denser or lighter. This composition may crystallise, unmix or lose nitrogen when it is really melted.", "check_against_measurements": "None of these values has been checked against measurements.", "atoms_in_the_cell": {"N": 17, "O": 32, "Si": 15, "Ta": 5, "Y": 10}, "shows_crystalline_order": false, "formation_energy_ev_per_atom": -2.506, "r2scan_gap_ev": 2.888, "hse06_gap_ev": 3.769, "relaxation": {"converged": true, "steps": 10, "energy_change_ev": -0.257, "largest_force_left_ev_per_angstrom": 0.018}, "structure_from_the_learned_potential": {"cubic_cell_side_angstrom": 10.148, "positions_angstrom": {"N": [[9.125, 9.769, 5.464], [0.449, 4.571, 8.783], [3.705, 0.203, 8.06], [0.225, 1.752, 0.936], [8.271, 0.752, 2.531], [3.609, 2.025, 5.93], [2.969, 3.741, 3.787], [1.103, 8.04, 4.55], [6.385, 3.849, 5.749], [2.698, 5.396, 0.241], [1.192, 3.434, 6.229], [6.657, 6.156, 7.355], [10.066, 2.096, 8.339], [5.366, 2.293, 3.317], [7.023, 0.969, 5.277], [2.826, 2.945, 8.699], [3.443, 8.322, 0.55]], "O": [[4.799, 0.446, 0.462], [9.9, 7.943, 7.129], [5.058, 4.68, 9.298], [0.161, 4.468, 1.092], [7.636, 3.557, 0.922], [9.686, 7.493, 2.317], [9.116, 5.254, 6.1], [3.928, 8.645, 3.873], [7.245, 9.284, 7.364], [0.494, 6.927, 10.079], [1.422, 9.402, 2.272], [8.146, 1.185, 10.002], [6.733, 8.375, 4.917], [8.182, 6.749, 0.117], [4.662, 6.397, 1.921], [6.995, 6.402, 2.952], [1.467, 9.834, 6.348], [3.427, 4.84, 6.232], [3.098, 7.924, 7.076], [0.775, 5.058, 4.184], [5.876, 8.134, 9.611], [2.132, 6.818, 2.454], [7.888, 3.995, 8.553], [5.004, 6.427, 4.726], [5.957, 8.926, 1.93], [0.602, 1.292, 4.002], [9.301, 9.218, 0.396], [9.123, 3.217, 4.454], [5.395, 2.391, 7.788], [4.221, 3.337, 1.125], [2.827, 1.575, 2.396], [1.333, 9.488, 8.848]], "Si": [[3.645, 4.052, 9.851], [9.147, 0.6, 1.102], [3.879, 2.807, 2.715], [5.016, 8.957, 0.54], [3.24, 6.8, 1.199], [10.119, 4.272, 5.32], [1.019, 5.363, 0.004], [1.003, 7.966, 2.885], [0.283, 8.728, 5.811], [7.468, 9.564, 5.793], [1.144, 3.217, 7.95], [2.446, 9.33, 7.644], [3.856, 1.819, 7.69], [9.379, 7.606, 0.749], [2.807, 3.536, 5.508]], "Ta": [[9.283, 3.081, 9.912], [6.26, 4.298, 7.694], [5.542, 7.743, 3.404], [8.855, 1.261, 4.249], [5.589, 2.242, 5.226]], "Y": [[8.952, 6.192, 8.075], [6.404, 1.67, 1.34], [2.454, 0.125, 4.179], [2.442, 0.265, 0.436], [2.8, 6.41, 4.832], [6.578, 5.546, 0.968], [9.372, 10.121, 8.267], [0.931, 3.169, 2.749], [7.163, 5.808, 5.08], [5.338, 8.024, 7.594]]}}, "structure_relaxed_by_dft": {"cubic_cell_side_angstrom": 10.148, "positions_angstrom": {"N": [[9.122, 9.761, 5.411], [0.433, 4.54, 8.789], [3.772, 0.138, 7.925], [0.221, 1.794, 0.965], [8.253, 0.752, 2.532], [3.658, 2.044, 5.899], [2.965, 3.77, 3.788], [1.117, 8.032, 4.561], [6.419, 3.846, 5.792], [2.687, 5.385, 0.242], [1.204, 3.42, 6.211], [6.628, 6.162, 7.302], [10.031, 2.101, 8.312], [5.392, 2.342, 3.299], [7.021, 0.979, 5.279], [2.815, 2.913, 8.673], [3.427, 8.325, 0.577]], "O": [[4.776, 0.441, 0.442], [9.872, 7.95, 7.121], [5.05, 4.664, 9.325], [0.13, 4.494, 1.084], [7.617, 3.544, 0.921], [9.694, 7.475, 2.322], [9.129, 5.245, 6.127], [3.964, 8.636, 3.971], [7.27, 9.326, 7.363], [0.502, 6.936, 10.067], [1.42, 9.373, 2.292], [8.15, 1.168, 10.011], [6.705, 8.371, 4.959], [8.179, 6.789, 0.111], [4.675, 6.393, 1.913], [7.033, 6.418, 2.936], [1.438, 9.833, 6.354], [3.426, 4.829, 6.277], [3.075, 7.886, 7.07], [0.765, 5.077, 4.196], [5.842, 8.147, 9.572], [2.136, 6.801, 2.46], [7.865, 4.069, 8.575], [5.032, 6.343, 4.639], [5.921, 8.878, 1.907], [0.577, 1.3, 4.012], [9.347, 9.229, 0.414], [9.124, 3.251, 4.425], [5.392, 2.407, 7.814], [4.182, 3.309, 1.121], [2.837, 1.556, 2.43], [1.359, 9.516, 8.841]], "Si": [[3.624, 4.027, 9.839], [9.155, 0.619, 1.113], [3.868, 2.813, 2.729], [5.0, 8.958, 0.526], [3.246, 6.79, 1.213], [10.132, 4.277, 5.335], [1.011, 5.369, 10.138], [1.005, 7.931, 2.903], [0.271, 8.727, 5.804], [7.472, 9.575, 5.785], [1.131, 3.198, 7.93], [2.446, 9.309, 7.618], [3.888, 1.787, 7.666], [9.397, 7.613, 0.752], [2.832, 3.542, 5.504]], "Ta": [[9.309, 3.08, 9.931], [6.236, 4.33, 7.711], [5.556, 7.741, 3.43], [8.861, 1.28, 4.246], [5.605, 2.265, 5.219]], "Y": [[8.884, 6.177, 8.061], [6.385, 1.688, 1.314], [2.434, 0.094, 4.195], [2.423, 0.23, 0.502], [2.868, 6.437, 4.927], [6.595, 5.557, 0.992], [9.383, 10.133, 8.269], [0.929, 3.224, 2.786], [7.189, 5.729, 5.027], [5.335, 8.113, 7.561]]}}, "run_times": ["a learned potential's quench at 7 K/ps in LAMMPS, 4 melts to a run, 4 runs (401 to 402 atoms): 4,578 to 5,426 s each on 4 vCPUs (AMD EPYC).", "a learned potential's quench of 6 small cells in LAMMPS (79 atoms): 362 s on 4 vCPUs (AMD EPYC).", "r²SCAN relaxation, 6 runs (79 to 81 atoms): 38 to 47 s each on 16 vCPUs (AMD EPYC).", "r²SCAN single point, 6 runs (79 to 81 atoms): 7 to 25 s each on 16 vCPUs (AMD EPYC, Intel Xeon).", "HSE06 single point, 6 runs (79 to 81 atoms): 16 to 26 s each on 16 vCPUs (AMD EPYC, Intel Xeon)."]}